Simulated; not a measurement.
{"series": "Thermal ALD on Ru(10-15) from Ru(tmm)(CO)3", "what_changes": "the co-reactant", "about": "These values are gathered from the members' own records, and the series may have further members that aren't given here. A pair of members is compared in the methods that have both. The methods disagree on it if two put it in opposite orders, each by more than any stated margin, and it's otherwise too close to tell if one is within that margin. Signs are counted likewise. A percentage is null where the mean size is within the margin. Agreement between methods doesn't show that they're right.", "quantities": [{"quantity": "the lowest temperature at which the film grows, limited or not, in K", "methods_and_checks": ["Our own mean-field simulations of thermal ALD on one face of the film, every 25 °C from 50 to 650 °C, with rate constants from plane-wave DFT: rev-vdW-DF2's structures and vibrations, and each functional's single points. Doses are 10 Pa of the precursor for 2 s and 100 Pa of each co-reactant for 10 s. optB88-vdW is close kin to rev-vdW-DF2, and RPBE has no dispersion, which can give a molecule a false barrier to landing. The model has only the film's own surface and buries free carbon only where a quantity says so, so it can miss the decomposition that ends a real window. It assumes that by-products never return, so that an uphill cycle can run, that a dose of Si or B limits itself, and that just one layer of a compound film can react in a cycle, and mixes freely. It also assumes that H and a co-reactant's own species don't crowd the precursor's, though in DFT's layers they do. Many windows rest on that, so a note gives rev-vdW-DF2's value with shared crowding where it differs. Each cycle has its own list of steps, whose choice can change a carbon-bearing precursor's growth hundreds of times, and decide whether there is any. A full layer can jam, since a step's products need their whole size in it, which can give a false lack of growth. Growth can be very sensitive to those sizes: making one residue 7% smaller cut one cycle's a hundredfold, and giving fragments that differ only in H their own sizes, in place of one, moved some onsets by over 200 K, in several functionals alike. Growth counts as the film's where it's near its composition, the precursor doesn't go on depositing with its residues, and no one foreign solid stays favoured, with over one atom a nm² of its foreign elements on the face, through all the doses (in unlimited growth, the precursor's) of the last cycle, or of most of the last ones where they swing. One usually is after some dose, so a real film may be impure. Growth doesn't count as self-limited where a longer dose of the precursor, or of a co-reactant with Al or Zn, was found to raise the deposit steeply, to several layers. All four functionals put every checked deposition from a halide, a carbonyl or RuO4 too far uphill, by about half of its enthalpy's mean size, so a lack of growth, or etching, may be false even where they agree. This model missed our pass mark against published processes (70% of each outcome right, and temperatures within 50 K, better than guessing their median and 75% in order). So did an earlier version, whose cases guided its changes. It ran at its own doses, on flat faces, and is fitted to no case, but wasn't built blind to any. Growth counted, self-limited or not, at any temperature that the paper tried, unless one foreign solid stayed favoured. The figures are rev-vdW-DF2's. Its new cases are too few for a pass. Of 6 processes that grew the metal, it grew it in 3, but all of those are just old cases with one more dose. In 6 that grew an oxide or a nitride, it grew no metal, but nothing else either. For 7 precursors, its temperatures of decomposition were a mean 219 K from the published ones (42% of the absolute temperature; +162 K with its sign), or 120 K (23%; +40 K) if their carbon can become graphite, against 85 K for guessing their median. Many of the published ones are only upper bounds, and one is disputed. On the old cases, which are no test of the changes, it grew the metal in 19 of the 24 that did (RPBE in 4, and rev-vdW-DF2 in 2 if every adsorbate crowds every other), and wrongly in 3 of the 11 that didn't. It was off by 78 K (16%; +58 K) in 18 lowest reported temperatures of growth, against 47 K for guessing, and by 267 K (50%; +255 K) in 8 of decomposition, or 126 K (24%; +37 K) with graphite, against 86 K. Temperatures outside 50 to 650 °C count as those ends, and without graphite 9 of the 15 precursors didn't decompose below 650 °C. Most of the processes that grew the metal burn the ligands of Ru, Rh or Ir, and none confirms the model's growth from a chloride, or of a silicide or an aluminide. The model also missed our pass mark on published processes for Co, Cu, Ni, Pt, W and four nitrides, with no silicide or aluminide among them. They were listed beforehand, but the model was then changed after runs on closely related cycles, and a few weren't calculated. In rev-vdW-DF2 it grew the metal in 13 of 15 that did (7 if every adsorbate crowds every other, and 4 in RPBE), though two of those were only a Cu precursor's own decomposition. The count stayed at 13 until more of nitrogen's steps were added, which made it 14, but that came after these results had been seen, so the gain is no test. It grew the metal in just 2 of 12 more that had been set aside as poorer tests. It grew a conducting nitride in 2 of 10 that did, and only from 450 °C. Of 28 that gave an oxide, another nitride or nothing, it wrongly grew the conductor in 11 (4 with that crowding), and nothing in 14. With O₂ or O₃ as the only co-reactant, all 12 processes of Co, Cu, Ni and W really gave oxides, but it gave the metal in 7. It was off by a mean 122 K (23% of the absolute temperature; +89 K with its sign) in 11 lowest reported temperatures of growth, most of all on the nitrides, against 79 K for guessing their median. In 11 temperatures of decomposition, many only bounds and none on Cu or Ni, it was off by 264 K (51%; +264 K), or 135 K (26%; +84 K) with graphite, against 66 K. Those figures count as 650 °C the 2 that didn't grow below that, and the 7 that didn't decompose (1 with graphite)."], "members": [{"member": "CH3OH", "note": "None up to 923 K in rev-vdW-DF2, r²SCAN+rVV10, optB88-vdW and RPBE. In the model all sites are alike, and each fragment and top has the best place that was found, so on this face every site can act as the step's edge, and the terraces have no paths of their own. As the precursor lands, a ligand already lets go of much of its hold on the metal, so its binding includes that, and its first barriers aren't those of the whole molecule. Whether a search finds such a form is partly chance, and can make similar precursors' binding differ by over 2 eV. The precursor's carbon has no sink in the model's main runs, so any that stays shuts the face, and limits the growth by assumption. A lack of deposition by the precursor alone, or a window's upper end, is therefore no sign that it's stable. In the other limit, if its carbon can also become graphite with no barrier, which may be too easy, the precursor alone first goes on depositing at 125 °C in rev-vdW-DF2. Only bare C atoms and chains become graphite, so any other fragments can jam the face, and delay that by over 100 K."}, {"member": "H2", "note": "None up to 923 K in rev-vdW-DF2, r²SCAN+rVV10, optB88-vdW and RPBE. The cycles already deposit from 473 K in rev-vdW-DF2 (solid C), 498 K in r²SCAN+rVV10 (solid C), 473 K in optB88-vdW (solid C) and 448 K in RPBE (solid C), and only the favouring of that solid keeps this from counting. How much of it would form wasn't calculated. In the model all sites are alike, and each fragment and top has the best place that was found, so on this face every site can act as the step's edge, and the terraces have no paths of their own. As the precursor lands, a ligand already lets go of much of its hold on the metal, so its binding includes that, and its first barriers aren't those of the whole molecule. Whether a search finds such a form is partly chance, and can make similar precursors' binding differ by over 2 eV. The precursor's carbon has no sink in the model's main runs, so any that stays shuts the face, and limits the growth by assumption. A lack of deposition by the precursor alone, or a window's upper end, is therefore no sign that it's stable. In the other limit, if its carbon can also become graphite with no barrier, which may be too easy, the precursor alone first goes on depositing at 125 °C in rev-vdW-DF2. Only bare C atoms and chains become graphite, so any other fragments can jam the face, and delay that by over 100 K."}, {"member": "H2O", "note": "With shared crowding, 498 K. At 300 °C rev-vdW-DF2 favours solid C after Ru(tmm)(CO)3, by 0.84 eV an atom; and RuO2 after H2O, by 0.13 eV an atom. The model keeps such atoms on top, for another dose to remove, so a real film may be less pure, or that solid. In the model all sites are alike, and each fragment and top has the best place that was found, so on this face every site can act as the step's edge, and the terraces have no paths of their own. As the precursor lands, a ligand already lets go of much of its hold on the metal, so its binding includes that, and its first barriers aren't those of the whole molecule. Whether a search finds such a form is partly chance, and can make similar precursors' binding differ by over 2 eV. The precursor's carbon has no sink in the model's main runs, so any that stays shuts the face, and limits the growth by assumption. A lack of deposition by the precursor alone, or a window's upper end, is therefore no sign that it's stable. In the other limit, if its carbon can also become graphite with no barrier, which may be too easy, the precursor alone first goes on depositing at 125 °C in rev-vdW-DF2. Only bare C atoms and chains become graphite, so any other fragments can jam the face, and delay that by over 100 K.", "rev-vdW-DF2": 448.0, "r²SCAN+rVV10": 498.0, "optB88-vdW": 448.0, "RPBE": 548.0}, {"member": "HCOOH", "note": "With shared crowding, none. The cycles already deposit from 673 K in r²SCAN+rVV10 (solid C) and 673 K in RPBE (solid C), and only the favouring of that solid keeps this from counting. How much of it would form wasn't calculated. At 250 °C rev-vdW-DF2 favours solid C after Ru(tmm)(CO)3, by 0.94 eV an atom. The model keeps such atoms on top, for another dose to remove, so a real film may be less pure, or that solid. In the model all sites are alike, and each fragment and top has the best place that was found, so on this face every site can act as the step's edge, and the terraces have no paths of their own. As the precursor lands, a ligand already lets go of much of its hold on the metal, so its binding includes that, and its first barriers aren't those of the whole molecule. Whether a search finds such a form is partly chance, and can make similar precursors' binding differ by over 2 eV. The precursor's carbon has no sink in the model's main runs, so any that stays shuts the face, and limits the growth by assumption. A lack of deposition by the precursor alone, or a window's upper end, is therefore no sign that it's stable. In the other limit, if its carbon can also become graphite with no barrier, which may be too easy, the precursor alone first goes on depositing at 125 °C in rev-vdW-DF2. Only bare C atoms and chains become graphite, so any other fragments can jam the face, and delay that by over 100 K. At 450 °C in r²SCAN+rVV10; 300 to 400 °C in optB88-vdW; 400 °C in RPBE the cycles don't settle, but swing, and their mean is given. Such swings need the model's uniform layer, and may not be real.", "rev-vdW-DF2": 498.0, "r²SCAN+rVV10": 723.0, "optB88-vdW": 473.0, "RPBE": 698.0}, {"member": "N2H4", "note": "With shared crowding, 773 K. The cycles already deposit from 623 K in rev-vdW-DF2 (solid C), 623 K in r²SCAN+rVV10 (solid C) and 598 K in optB88-vdW (solid C), and only the favouring of that solid keeps this from counting. How much of it would form wasn't calculated. In the model all sites are alike, and each fragment and top has the best place that was found, so on this face every site can act as the step's edge, and the terraces have no paths of their own. As the precursor lands, a ligand already lets go of much of its hold on the metal, so its binding includes that, and its first barriers aren't those of the whole molecule. Whether a search finds such a form is partly chance, and can make similar precursors' binding differ by over 2 eV. The precursor's carbon has no sink in the model's main runs, so any that stays shuts the face, and limits the growth by assumption. A lack of deposition by the precursor alone, or a window's upper end, is therefore no sign that it's stable. In the other limit, if its carbon can also become graphite with no barrier, which may be too easy, the precursor alone first goes on depositing at 125 °C in rev-vdW-DF2. Only bare C atoms and chains become graphite, so any other fragments can jam the face, and delay that by over 100 K.", "rev-vdW-DF2": 723.0, "r²SCAN+rVV10": 723.0, "optB88-vdW": 698.0, "RPBE": 673.0}, {"member": "NH3", "note": "With shared crowding, none. The cycles already deposit from 748 K in rev-vdW-DF2 (solid C), 798 K in r²SCAN+rVV10 (solid C) and 723 K in optB88-vdW (solid C), and only the favouring of that solid keeps this from counting. How much of it would form wasn't calculated. In the model all sites are alike, and each fragment and top has the best place that was found, so on this face every site can act as the step's edge, and the terraces have no paths of their own. As the precursor lands, a ligand already lets go of much of its hold on the metal, so its binding includes that, and its first barriers aren't those of the whole molecule. Whether a search finds such a form is partly chance, and can make similar precursors' binding differ by over 2 eV. The precursor's carbon has no sink in the model's main runs, so any that stays shuts the face, and limits the growth by assumption. A lack of deposition by the precursor alone, or a window's upper end, is therefore no sign that it's stable. In the other limit, if its carbon can also become graphite with no barrier, which may be too easy, the precursor alone first goes on depositing at 125 °C in rev-vdW-DF2. Only bare C atoms and chains become graphite, so any other fragments can jam the face, and delay that by over 100 K.", "rev-vdW-DF2": 773.0, "r²SCAN+rVV10": 823.0, "optB88-vdW": 748.0, "RPBE": 698.0}, {"member": "O2", "note": "With shared crowding, 748 K. At 275 °C rev-vdW-DF2 favours solid C after Ru(tmm)(CO)3, by 0.94 eV an atom; and RuO2 after O2, by 0.70 eV an atom. The model keeps such atoms on top, for another dose to remove, so a real film may be less pure, or that solid. In the model all sites are alike, and each fragment and top has the best place that was found, so on this face every site can act as the step's edge, and the terraces have no paths of their own. As the precursor lands, a ligand already lets go of much of its hold on the metal, so its binding includes that, and its first barriers aren't those of the whole molecule. Whether a search finds such a form is partly chance, and can make similar precursors' binding differ by over 2 eV. The precursor's carbon has no sink in the model's main runs, so any that stays shuts the face, and limits the growth by assumption. A lack of deposition by the precursor alone, or a window's upper end, is therefore no sign that it's stable. In the other limit, if its carbon can also become graphite with no barrier, which may be too easy, the precursor alone first goes on depositing at 125 °C in rev-vdW-DF2. Only bare C atoms and chains become graphite, so any other fragments can jam the face, and delay that by over 100 K. RuO2 or RuO3 leaves as fast as its vapour pressure in the model allows at 550 to 650 °C in rev-vdW-DF2; 600 to 650 °C in r²SCAN+rVV10; 525 to 650 °C in optB88-vdW; 400 to 575 °C in RPBE. That rate is an upper bound, and the pressure can be several powers of ten off, so any etching, onset or end of growth there is unsure. Up to 400 °C the film is etched as RuO4 in only some functionals (275 to 400 °C in RPBE), so that may be their error. Near or below the simulated amounts of O*, DFT's layers rebuild the face or react, so their saturation is unsure, and a real face may go on reacting.", "rev-vdW-DF2": 398.0, "r²SCAN+rVV10": 398.0, "optB88-vdW": 423.0, "RPBE": 473.0}, {"member": "O2 and then H2", "note": "With shared crowding, 523 K. At 275 °C rev-vdW-DF2 favours solid C after Ru(tmm)(CO)3, by 0.93 eV an atom; and RuO2 after O2, by 0.70 eV an atom. The model keeps such atoms on top, for another dose to remove, so a real film may be less pure, or that solid. In the model all sites are alike, and each fragment and top has the best place that was found, so on this face every site can act as the step's edge, and the terraces have no paths of their own. As the precursor lands, a ligand already lets go of much of its hold on the metal, so its binding includes that, and its first barriers aren't those of the whole molecule. Whether a search finds such a form is partly chance, and can make similar precursors' binding differ by over 2 eV. The precursor's carbon has no sink in the model's main runs, so any that stays shuts the face, and limits the growth by assumption. A lack of deposition by the precursor alone, or a window's upper end, is therefore no sign that it's stable. In the other limit, if its carbon can also become graphite with no barrier, which may be too easy, the precursor alone first goes on depositing at 125 °C in rev-vdW-DF2. Only bare C atoms and chains become graphite, so any other fragments can jam the face, and delay that by over 100 K. RuO2 or RuO3 leaves as fast as its vapour pressure in the model allows at 550 to 650 °C in rev-vdW-DF2; 600 to 650 °C in r²SCAN+rVV10; 525 to 650 °C in optB88-vdW; 400 to 575 °C in RPBE. That rate is an upper bound, and the pressure can be several powers of ten off, so any etching, onset or end of growth there is unsure. Up to 400 °C the film is etched as RuO4 in only some functionals (275 to 400 °C in RPBE), so that may be their error.", "rev-vdW-DF2": 398.0, "r²SCAN+rVV10": 398.0, "optB88-vdW": 423.0, "RPBE": 398.0}, {"member": "O3", "note": "With shared crowding, 748 K. At 275 °C rev-vdW-DF2 favours solid C after Ru(tmm)(CO)3, by 0.94 eV an atom; and RuO2 after O3, by 0.70 eV an atom. The model keeps such atoms on top, for another dose to remove, so a real film may be less pure, or that solid. In the model all sites are alike, and each fragment and top has the best place that was found, so on this face every site can act as the step's edge, and the terraces have no paths of their own. As the precursor lands, a ligand already lets go of much of its hold on the metal, so its binding includes that, and its first barriers aren't those of the whole molecule. Whether a search finds such a form is partly chance, and can make similar precursors' binding differ by over 2 eV. The precursor's carbon has no sink in the model's main runs, so any that stays shuts the face, and limits the growth by assumption. A lack of deposition by the precursor alone, or a window's upper end, is therefore no sign that it's stable. In the other limit, if its carbon can also become graphite with no barrier, which may be too easy, the precursor alone first goes on depositing at 125 °C in rev-vdW-DF2. Only bare C atoms and chains become graphite, so any other fragments can jam the face, and delay that by over 100 K. RuO2 or RuO3 leaves as fast as its vapour pressure in the model allows at 550 to 650 °C in rev-vdW-DF2; 600 to 650 °C in r²SCAN+rVV10; 525 to 650 °C in optB88-vdW; 400 to 600 °C in RPBE. That rate is an upper bound, and the pressure can be several powers of ten off, so any etching, onset or end of growth there is unsure. Up to 400 °C the film is etched as RuO4 in only some functionals (275 to 400 °C in RPBE), so that may be their error. Near or below the simulated amounts of O*, DFT's layers rebuild the face or react, so their saturation is unsure, and a real face may go on reacting.", "rev-vdW-DF2": 398.0, "r²SCAN+rVV10": 398.0, "optB88-vdW": 423.0, "RPBE": 473.0}, {"member": "O3 and then H2", "note": "With shared crowding, 523 K. At 275 °C rev-vdW-DF2 favours solid C after Ru(tmm)(CO)3, by 0.93 eV an atom; and RuO2 after O3, by 0.70 eV an atom. The model keeps such atoms on top, for another dose to remove, so a real film may be less pure, or that solid. In the model all sites are alike, and each fragment and top has the best place that was found, so on this face every site can act as the step's edge, and the terraces have no paths of their own. As the precursor lands, a ligand already lets go of much of its hold on the metal, so its binding includes that, and its first barriers aren't those of the whole molecule. Whether a search finds such a form is partly chance, and can make similar precursors' binding differ by over 2 eV. The precursor's carbon has no sink in the model's main runs, so any that stays shuts the face, and limits the growth by assumption. A lack of deposition by the precursor alone, or a window's upper end, is therefore no sign that it's stable. In the other limit, if its carbon can also become graphite with no barrier, which may be too easy, the precursor alone first goes on depositing at 125 °C in rev-vdW-DF2. Only bare C atoms and chains become graphite, so any other fragments can jam the face, and delay that by over 100 K. RuO2 or RuO3 leaves as fast as its vapour pressure in the model allows at 550 to 650 °C in rev-vdW-DF2; 600 to 650 °C in r²SCAN+rVV10; 525 to 650 °C in optB88-vdW; 400 to 600 °C in RPBE. That rate is an upper bound, and the pressure can be several powers of ten off, so any etching, onset or end of growth there is unsure. Up to 400 °C the film is etched as RuO4 in only some functionals (275 to 400 °C in RPBE), so that may be their error.", "rev-vdW-DF2": 398.0, "r²SCAN+rVV10": 398.0, "optB88-vdW": 423.0, "RPBE": 398.0}], "agreement": {"margin": 25.0, "all methods but RPBE": {"on_each_member's_sign": {"agree": 8, "disagree": 0}, "on_each_pair's_order": {"agree": 16, "disagree": 0, "too_close_to_tell": 12}}, "all methods": {"on_each_member's_sign": {"agree": 8, "disagree": 0}, "on_each_pair's_order": {"agree": 14, "disagree": 0, "too_close_to_tell": 14}}, "r²SCAN+rVV10 against rev-vdW-DF2": {"on_each_member's_sign": {"agree": 8, "disagree": 0}, "on_each_pair's_order": {"agree": 21, "disagree": 0, "too_close_to_tell": 7}, "mean_difference": 40.6, "mean_absolute_difference_as_percent_of_the_mean_size": 8.1, "mean_absolute_difference_in_changes_between_members_as_percent_of_their_mean_size": 42.9}, "optB88-vdW against rev-vdW-DF2": {"on_each_member's_sign": {"agree": 8, "disagree": 0}, "on_each_pair's_order": {"agree": 17, "disagree": 0, "too_close_to_tell": 11}, "mean_difference": 3.12, "mean_absolute_difference_as_percent_of_the_mean_size": 4.3, "mean_absolute_difference_in_changes_between_members_as_percent_of_their_mean_size": 16.8}, "RPBE against rev-vdW-DF2": {"on_each_member's_sign": {"agree": 8, "disagree": 0}, "on_each_pair's_order": {"agree": 19, "disagree": 0, "too_close_to_tell": 9}, "mean_difference": 40.6, "mean_absolute_difference_as_percent_of_the_mean_size": 14.3, "mean_absolute_difference_in_changes_between_members_as_percent_of_their_mean_size": 64.7}}}, {"quantity": "the width of the film's window of self-limited growth up to 400 °C, in K (25 for each temperature in it)", "methods_and_checks": ["Our own mean-field simulations of thermal ALD on one face of the film, every 25 °C from 50 to 650 °C, with rate constants from plane-wave DFT: rev-vdW-DF2's structures and vibrations, and each functional's single points. Doses are 10 Pa of the precursor for 2 s and 100 Pa of each co-reactant for 10 s. optB88-vdW is close kin to rev-vdW-DF2, and RPBE has no dispersion, which can give a molecule a false barrier to landing. The model has only the film's own surface and buries free carbon only where a quantity says so, so it can miss the decomposition that ends a real window. It assumes that by-products never return, so that an uphill cycle can run, that a dose of Si or B limits itself, and that just one layer of a compound film can react in a cycle, and mixes freely. It also assumes that H and a co-reactant's own species don't crowd the precursor's, though in DFT's layers they do. Many windows rest on that, so a note gives rev-vdW-DF2's value with shared crowding where it differs. Each cycle has its own list of steps, whose choice can change a carbon-bearing precursor's growth hundreds of times, and decide whether there is any. A full layer can jam, since a step's products need their whole size in it, which can give a false lack of growth. Growth can be very sensitive to those sizes: making one residue 7% smaller cut one cycle's a hundredfold, and giving fragments that differ only in H their own sizes, in place of one, moved some onsets by over 200 K, in several functionals alike. Growth counts as the film's where it's near its composition, the precursor doesn't go on depositing with its residues, and no one foreign solid stays favoured, with over one atom a nm² of its foreign elements on the face, through all the doses (in unlimited growth, the precursor's) of the last cycle, or of most of the last ones where they swing. One usually is after some dose, so a real film may be impure. Growth doesn't count as self-limited where a longer dose of the precursor, or of a co-reactant with Al or Zn, was found to raise the deposit steeply, to several layers. All four functionals put every checked deposition from a halide, a carbonyl or RuO4 too far uphill, by about half of its enthalpy's mean size, so a lack of growth, or etching, may be false even where they agree. This model missed our pass mark against published processes (70% of each outcome right, and temperatures within 50 K, better than guessing their median and 75% in order). So did an earlier version, whose cases guided its changes. It ran at its own doses, on flat faces, and is fitted to no case, but wasn't built blind to any. Growth counted, self-limited or not, at any temperature that the paper tried, unless one foreign solid stayed favoured. The figures are rev-vdW-DF2's. Its new cases are too few for a pass. Of 6 processes that grew the metal, it grew it in 3, but all of those are just old cases with one more dose. In 6 that grew an oxide or a nitride, it grew no metal, but nothing else either. For 7 precursors, its temperatures of decomposition were a mean 219 K from the published ones (42% of the absolute temperature; +162 K with its sign), or 120 K (23%; +40 K) if their carbon can become graphite, against 85 K for guessing their median. Many of the published ones are only upper bounds, and one is disputed. On the old cases, which are no test of the changes, it grew the metal in 19 of the 24 that did (RPBE in 4, and rev-vdW-DF2 in 2 if every adsorbate crowds every other), and wrongly in 3 of the 11 that didn't. It was off by 78 K (16%; +58 K) in 18 lowest reported temperatures of growth, against 47 K for guessing, and by 267 K (50%; +255 K) in 8 of decomposition, or 126 K (24%; +37 K) with graphite, against 86 K. Temperatures outside 50 to 650 °C count as those ends, and without graphite 9 of the 15 precursors didn't decompose below 650 °C. Most of the processes that grew the metal burn the ligands of Ru, Rh or Ir, and none confirms the model's growth from a chloride, or of a silicide or an aluminide. The model also missed our pass mark on published processes for Co, Cu, Ni, Pt, W and four nitrides, with no silicide or aluminide among them. They were listed beforehand, but the model was then changed after runs on closely related cycles, and a few weren't calculated. In rev-vdW-DF2 it grew the metal in 13 of 15 that did (7 if every adsorbate crowds every other, and 4 in RPBE), though two of those were only a Cu precursor's own decomposition. The count stayed at 13 until more of nitrogen's steps were added, which made it 14, but that came after these results had been seen, so the gain is no test. It grew the metal in just 2 of 12 more that had been set aside as poorer tests. It grew a conducting nitride in 2 of 10 that did, and only from 450 °C. Of 28 that gave an oxide, another nitride or nothing, it wrongly grew the conductor in 11 (4 with that crowding), and nothing in 14. With O₂ or O₃ as the only co-reactant, all 12 processes of Co, Cu, Ni and W really gave oxides, but it gave the metal in 7. It was off by a mean 122 K (23% of the absolute temperature; +89 K with its sign) in 11 lowest reported temperatures of growth, most of all on the nitrides, against 79 K for guessing their median. In 11 temperatures of decomposition, many only bounds and none on Cu or Ni, it was off by 264 K (51%; +264 K), or 135 K (26%; +84 K) with graphite, against 66 K. Those figures count as 650 °C the 2 that didn't grow below that, and the 7 that didn't decompose (1 with graphite)."], "members": [{"member": "CH3OH", "note": "In the model all sites are alike, and each fragment and top has the best place that was found, so on this face every site can act as the step's edge, and the terraces have no paths of their own. As the precursor lands, a ligand already lets go of much of its hold on the metal, so its binding includes that, and its first barriers aren't those of the whole molecule. Whether a search finds such a form is partly chance, and can make similar precursors' binding differ by over 2 eV. The precursor's carbon has no sink in the model's main runs, so any that stays shuts the face, and limits the growth by assumption. A lack of deposition by the precursor alone, or a window's upper end, is therefore no sign that it's stable. In the other limit, if its carbon can also become graphite with no barrier, which may be too easy, the precursor alone first goes on depositing at 125 °C in rev-vdW-DF2. Only bare C atoms and chains become graphite, so any other fragments can jam the face, and delay that by over 100 K.", "rev-vdW-DF2": 0.0, "r²SCAN+rVV10": 0.0, "optB88-vdW": 0.0, "RPBE": 0.0}, {"member": "H2", "note": "In the model all sites are alike, and each fragment and top has the best place that was found, so on this face every site can act as the step's edge, and the terraces have no paths of their own. As the precursor lands, a ligand already lets go of much of its hold on the metal, so its binding includes that, and its first barriers aren't those of the whole molecule. Whether a search finds such a form is partly chance, and can make similar precursors' binding differ by over 2 eV. The precursor's carbon has no sink in the model's main runs, so any that stays shuts the face, and limits the growth by assumption. A lack of deposition by the precursor alone, or a window's upper end, is therefore no sign that it's stable. In the other limit, if its carbon can also become graphite with no barrier, which may be too easy, the precursor alone first goes on depositing at 125 °C in rev-vdW-DF2. Only bare C atoms and chains become graphite, so any other fragments can jam the face, and delay that by over 100 K.", "rev-vdW-DF2": 0.0, "r²SCAN+rVV10": 0.0, "optB88-vdW": 0.0, "RPBE": 0.0}, {"member": "H2O", "note": "With shared crowding, 25 K. The precursor's own deposition leaves 0 K of rev-vdW-DF2's window if its carbon can also become graphite with no barrier. At 300 °C rev-vdW-DF2 favours solid C after Ru(tmm)(CO)3, by 0.84 eV an atom; and RuO2 after H2O, by 0.13 eV an atom. The model keeps such atoms on top, for another dose to remove, so a real film may be less pure, or that solid. In the model all sites are alike, and each fragment and top has the best place that was found, so on this face every site can act as the step's edge, and the terraces have no paths of their own. As the precursor lands, a ligand already lets go of much of its hold on the metal, so its binding includes that, and its first barriers aren't those of the whole molecule. Whether a search finds such a form is partly chance, and can make similar precursors' binding differ by over 2 eV. The precursor's carbon has no sink in the model's main runs, so any that stays shuts the face, and limits the growth by assumption. A lack of deposition by the precursor alone, or a window's upper end, is therefore no sign that it's stable. In the other limit, if its carbon can also become graphite with no barrier, which may be too easy, the precursor alone first goes on depositing at 125 °C in rev-vdW-DF2. Only bare C atoms and chains become graphite, so any other fragments can jam the face, and delay that by over 100 K.", "rev-vdW-DF2": 250.0, "r²SCAN+rVV10": 200.0, "optB88-vdW": 250.0, "RPBE": 150.0}, {"member": "HCOOH", "note": "With shared crowding, 0 K. The precursor's own deposition leaves 0 K of rev-vdW-DF2's window if its carbon can also become graphite with no barrier. At 250 °C rev-vdW-DF2 favours solid C after Ru(tmm)(CO)3, by 0.94 eV an atom. The model keeps such atoms on top, for another dose to remove, so a real film may be less pure, or that solid. In the model all sites are alike, and each fragment and top has the best place that was found, so on this face every site can act as the step's edge, and the terraces have no paths of their own. As the precursor lands, a ligand already lets go of much of its hold on the metal, so its binding includes that, and its first barriers aren't those of the whole molecule. Whether a search finds such a form is partly chance, and can make similar precursors' binding differ by over 2 eV. The precursor's carbon has no sink in the model's main runs, so any that stays shuts the face, and limits the growth by assumption. A lack of deposition by the precursor alone, or a window's upper end, is therefore no sign that it's stable. In the other limit, if its carbon can also become graphite with no barrier, which may be too easy, the precursor alone first goes on depositing at 125 °C in rev-vdW-DF2. Only bare C atoms and chains become graphite, so any other fragments can jam the face, and delay that by over 100 K. At 450 °C in r²SCAN+rVV10; 300 to 400 °C in optB88-vdW; 400 °C in RPBE the cycles don't settle, but swing, and their mean is given. Such swings need the model's uniform layer, and may not be real.", "rev-vdW-DF2": 50.0, "r²SCAN+rVV10": 0.0, "optB88-vdW": 125.0, "RPBE": 0.0}, {"member": "N2H4", "note": "In the model all sites are alike, and each fragment and top has the best place that was found, so on this face every site can act as the step's edge, and the terraces have no paths of their own. As the precursor lands, a ligand already lets go of much of its hold on the metal, so its binding includes that, and its first barriers aren't those of the whole molecule. Whether a search finds such a form is partly chance, and can make similar precursors' binding differ by over 2 eV. The precursor's carbon has no sink in the model's main runs, so any that stays shuts the face, and limits the growth by assumption. A lack of deposition by the precursor alone, or a window's upper end, is therefore no sign that it's stable. In the other limit, if its carbon can also become graphite with no barrier, which may be too easy, the precursor alone first goes on depositing at 125 °C in rev-vdW-DF2. Only bare C atoms and chains become graphite, so any other fragments can jam the face, and delay that by over 100 K.", "rev-vdW-DF2": 0.0, "r²SCAN+rVV10": 0.0, "optB88-vdW": 0.0, "RPBE": 25.0}, {"member": "NH3", "note": "In the model all sites are alike, and each fragment and top has the best place that was found, so on this face every site can act as the step's edge, and the terraces have no paths of their own. As the precursor lands, a ligand already lets go of much of its hold on the metal, so its binding includes that, and its first barriers aren't those of the whole molecule. Whether a search finds such a form is partly chance, and can make similar precursors' binding differ by over 2 eV. The precursor's carbon has no sink in the model's main runs, so any that stays shuts the face, and limits the growth by assumption. A lack of deposition by the precursor alone, or a window's upper end, is therefore no sign that it's stable. In the other limit, if its carbon can also become graphite with no barrier, which may be too easy, the precursor alone first goes on depositing at 125 °C in rev-vdW-DF2. Only bare C atoms and chains become graphite, so any other fragments can jam the face, and delay that by over 100 K.", "rev-vdW-DF2": 0.0, "r²SCAN+rVV10": 0.0, "optB88-vdW": 0.0, "RPBE": 0.0}, {"member": "O2", "note": "With shared crowding, 0 K. The precursor's own deposition leaves 0 K of rev-vdW-DF2's window if its carbon can also become graphite with no barrier. At 275 °C rev-vdW-DF2 favours solid C after Ru(tmm)(CO)3, by 0.94 eV an atom; and RuO2 after O2, by 0.70 eV an atom. The model keeps such atoms on top, for another dose to remove, so a real film may be less pure, or that solid. In the model all sites are alike, and each fragment and top has the best place that was found, so on this face every site can act as the step's edge, and the terraces have no paths of their own. As the precursor lands, a ligand already lets go of much of its hold on the metal, so its binding includes that, and its first barriers aren't those of the whole molecule. Whether a search finds such a form is partly chance, and can make similar precursors' binding differ by over 2 eV. The precursor's carbon has no sink in the model's main runs, so any that stays shuts the face, and limits the growth by assumption. A lack of deposition by the precursor alone, or a window's upper end, is therefore no sign that it's stable. In the other limit, if its carbon can also become graphite with no barrier, which may be too easy, the precursor alone first goes on depositing at 125 °C in rev-vdW-DF2. Only bare C atoms and chains become graphite, so any other fragments can jam the face, and delay that by over 100 K. RuO2 or RuO3 leaves as fast as its vapour pressure in the model allows at 550 to 650 °C in rev-vdW-DF2; 600 to 650 °C in r²SCAN+rVV10; 525 to 650 °C in optB88-vdW; 400 to 575 °C in RPBE. That rate is an upper bound, and the pressure can be several powers of ten off, so any etching, onset or end of growth there is unsure. Up to 400 °C the film is etched as RuO4 in only some functionals (275 to 400 °C in RPBE), so that may be their error. Near or below the simulated amounts of O*, DFT's layers rebuild the face or react, so their saturation is unsure, and a real face may go on reacting.", "rev-vdW-DF2": 300.0, "r²SCAN+rVV10": 300.0, "optB88-vdW": 275.0, "RPBE": 75.0}, {"member": "O2 and then H2", "note": "With shared crowding, 175 K. The precursor's own deposition leaves 0 K of rev-vdW-DF2's window if its carbon can also become graphite with no barrier. At 275 °C rev-vdW-DF2 favours solid C after Ru(tmm)(CO)3, by 0.93 eV an atom; and RuO2 after O2, by 0.70 eV an atom. The model keeps such atoms on top, for another dose to remove, so a real film may be less pure, or that solid. In the model all sites are alike, and each fragment and top has the best place that was found, so on this face every site can act as the step's edge, and the terraces have no paths of their own. As the precursor lands, a ligand already lets go of much of its hold on the metal, so its binding includes that, and its first barriers aren't those of the whole molecule. Whether a search finds such a form is partly chance, and can make similar precursors' binding differ by over 2 eV. The precursor's carbon has no sink in the model's main runs, so any that stays shuts the face, and limits the growth by assumption. A lack of deposition by the precursor alone, or a window's upper end, is therefore no sign that it's stable. In the other limit, if its carbon can also become graphite with no barrier, which may be too easy, the precursor alone first goes on depositing at 125 °C in rev-vdW-DF2. Only bare C atoms and chains become graphite, so any other fragments can jam the face, and delay that by over 100 K. RuO2 or RuO3 leaves as fast as its vapour pressure in the model allows at 550 to 650 °C in rev-vdW-DF2; 600 to 650 °C in r²SCAN+rVV10; 525 to 650 °C in optB88-vdW; 400 to 575 °C in RPBE. That rate is an upper bound, and the pressure can be several powers of ten off, so any etching, onset or end of growth there is unsure. Up to 400 °C the film is etched as RuO4 in only some functionals (275 to 400 °C in RPBE), so that may be their error.", "rev-vdW-DF2": 300.0, "r²SCAN+rVV10": 300.0, "optB88-vdW": 275.0, "RPBE": 150.0}, {"member": "O3", "note": "With shared crowding, 0 K. The precursor's own deposition leaves 0 K of rev-vdW-DF2's window if its carbon can also become graphite with no barrier. At 275 °C rev-vdW-DF2 favours solid C after Ru(tmm)(CO)3, by 0.94 eV an atom; and RuO2 after O3, by 0.70 eV an atom. The model keeps such atoms on top, for another dose to remove, so a real film may be less pure, or that solid. In the model all sites are alike, and each fragment and top has the best place that was found, so on this face every site can act as the step's edge, and the terraces have no paths of their own. As the precursor lands, a ligand already lets go of much of its hold on the metal, so its binding includes that, and its first barriers aren't those of the whole molecule. Whether a search finds such a form is partly chance, and can make similar precursors' binding differ by over 2 eV. The precursor's carbon has no sink in the model's main runs, so any that stays shuts the face, and limits the growth by assumption. A lack of deposition by the precursor alone, or a window's upper end, is therefore no sign that it's stable. In the other limit, if its carbon can also become graphite with no barrier, which may be too easy, the precursor alone first goes on depositing at 125 °C in rev-vdW-DF2. Only bare C atoms and chains become graphite, so any other fragments can jam the face, and delay that by over 100 K. RuO2 or RuO3 leaves as fast as its vapour pressure in the model allows at 550 to 650 °C in rev-vdW-DF2; 600 to 650 °C in r²SCAN+rVV10; 525 to 650 °C in optB88-vdW; 400 to 600 °C in RPBE. That rate is an upper bound, and the pressure can be several powers of ten off, so any etching, onset or end of growth there is unsure. Up to 400 °C the film is etched as RuO4 in only some functionals (275 to 400 °C in RPBE), so that may be their error. Near or below the simulated amounts of O*, DFT's layers rebuild the face or react, so their saturation is unsure, and a real face may go on reacting.", "rev-vdW-DF2": 300.0, "r²SCAN+rVV10": 300.0, "optB88-vdW": 275.0, "RPBE": 75.0}, {"member": "O3 and then H2", "note": "With shared crowding, 175 K. The precursor's own deposition leaves 0 K of rev-vdW-DF2's window if its carbon can also become graphite with no barrier. At 275 °C rev-vdW-DF2 favours solid C after Ru(tmm)(CO)3, by 0.93 eV an atom; and RuO2 after O3, by 0.70 eV an atom. The model keeps such atoms on top, for another dose to remove, so a real film may be less pure, or that solid. In the model all sites are alike, and each fragment and top has the best place that was found, so on this face every site can act as the step's edge, and the terraces have no paths of their own. As the precursor lands, a ligand already lets go of much of its hold on the metal, so its binding includes that, and its first barriers aren't those of the whole molecule. Whether a search finds such a form is partly chance, and can make similar precursors' binding differ by over 2 eV. The precursor's carbon has no sink in the model's main runs, so any that stays shuts the face, and limits the growth by assumption. A lack of deposition by the precursor alone, or a window's upper end, is therefore no sign that it's stable. In the other limit, if its carbon can also become graphite with no barrier, which may be too easy, the precursor alone first goes on depositing at 125 °C in rev-vdW-DF2. Only bare C atoms and chains become graphite, so any other fragments can jam the face, and delay that by over 100 K. RuO2 or RuO3 leaves as fast as its vapour pressure in the model allows at 550 to 650 °C in rev-vdW-DF2; 600 to 650 °C in r²SCAN+rVV10; 525 to 650 °C in optB88-vdW; 400 to 600 °C in RPBE. That rate is an upper bound, and the pressure can be several powers of ten off, so any etching, onset or end of growth there is unsure. Up to 400 °C the film is etched as RuO4 in only some functionals (275 to 400 °C in RPBE), so that may be their error.", "rev-vdW-DF2": 300.0, "r²SCAN+rVV10": 300.0, "optB88-vdW": 275.0, "RPBE": 150.0}], "agreement": {"margin": 25.0, "all methods but RPBE": {"on_each_member's_sign": {"agree": 5, "disagree": 0, "too_close_to_tell": 5}, "on_each_pair's_order": {"agree": 25, "disagree": 0, "too_close_to_tell": 20}}, "all methods": {"on_each_member's_sign": {"agree": 5, "disagree": 0, "too_close_to_tell": 5}, "on_each_pair's_order": {"agree": 25, "disagree": 2, "too_close_to_tell": 18}}, "r²SCAN+rVV10 against rev-vdW-DF2": {"on_each_member's_sign": {"agree": 5, "disagree": 0, "too_close_to_tell": 5}, "on_each_pair's_order": {"agree": 29, "disagree": 0, "too_close_to_tell": 16}, "mean_difference": -10.0, "mean_absolute_difference_as_percent_of_the_mean_size": 6.7, "mean_absolute_difference_in_changes_between_members_as_percent_of_their_mean_size": 10.8}, "optB88-vdW against rev-vdW-DF2": {"on_each_member's_sign": {"agree": 6, "disagree": 0, "too_close_to_tell": 4}, "on_each_pair's_order": {"agree": 29, "disagree": 0, "too_close_to_tell": 16}, "mean_difference": -2.5, "mean_absolute_difference_as_percent_of_the_mean_size": 11.7, "mean_absolute_difference_in_changes_between_members_as_percent_of_their_mean_size": 17.2}, "RPBE against rev-vdW-DF2": {"on_each_member's_sign": {"agree": 5, "disagree": 0, "too_close_to_tell": 5}, "on_each_pair's_order": {"agree": 25, "disagree": 2, "too_close_to_tell": 18}, "mean_difference": -87.5, "mean_absolute_difference_as_percent_of_the_mean_size": 61.7, "mean_absolute_difference_in_changes_between_members_as_percent_of_their_mean_size": 68.6}}}]}